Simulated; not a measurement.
{"formula": "Na8VP4", "space_group": "Fd-3m", "property": "magnetocrystalline anisotropy and orbital moments", "method": {"name": "r²SCAN with spin–orbit coupling, by second variation with a local stand-in for r²SCAN's exchange–correlation kernel in the spins' response", "program": "dft", "known_error": "We haven't tested its orbital moments against measurements."}, "notes": ["Orbital moments are means over a site's atoms, within atomic spheres, in second variation, and positive where parallel to the atom's spin.", "The finest k-mesh has 64 points, with 311 empty bands and a smearing of 0.1 eV.", "The remaining notes are on the crystal's structure and ground state.", "r²SCAN can give a metal moments that are too large, or that the real one lacks, and can choose the wrong order."], "caution": "The crystal's structure or ground state is in some doubt; see the notes after the results.", "structure": {"origin_choice": 2, "cell": {"a": 13.319}, "sites": [["Na", "16c", 0, 0, 0], ["Na", "48f", 0.4044, 0.125, 0.125], ["V", "8a", 0.125, 0.125, 0.125], ["P", "32e", 0.2273, 0.2273, 0.2273]], "relaxed_in": "r²SCAN", "starting_structure": "a guess, made by putting other elements into another crystal's structure, and relaxing or resizing it with learned potentials"}, "values": {"anisotropy_constant_MJ_per_m3": null, "orbital_moments_μB": {"spins along a": {"V": -0.024}}}, "ground_state": {"method": "r²SCAN", "program": "dft", "energy_above_hull_meV_per_atom": 0, "magnetic_order": "ferromagnetic"}, "notes_on_the_results": {"notes": ["Spin–orbit coupling is added to the collinear state by second variation. In r²SCAN the spin moments within atomic spheres are V 1.06, P −0.05 μB.", "The crystal and its order are cubic, so to second order in the coupling no direction is favoured. The fourth-order constant that is left isn't calculated. In a metal it is usually some hundredths of a MJ/m³, but can be much more where an atom has a large orbital moment.", "The remaining notes are on the crystal's structure and ground state.", "The ground state's bands, in r²SCAN, touch or overlap only slightly, and that functional can close a real gap."]}, "run_times": {"this_property": ["r²SCAN single point with force-theorem magnetic anisotropy (26 atoms, 4×4×4 k-mesh, spin-polarised): 68 s on 16 vCPUs (Intel Xeon)."]}}